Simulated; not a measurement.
{"material": "I4/mmm RbAgO(100) on Fd-3m MgAl₂O₄(111)", "family": "junctions of semiconductors and insulators", "design": {"substrate": "MgAl2O4", "film": "RbAgO", "fit": 1}, "method": "One abrupt interface between two stoichiometric slabs in vacuum, at 0 K, with the film strained to the substrate. Indices are on the axes of each space group's standard setting. Each crystal was relaxed beforehand in r²SCAN+rVV10 in VASP. The learned potential PET-MAD ranked its faces and endings, and with D3 chose the arrangement, and but for magnetic metals and some other magnets set the film's thinning and inner displacements and each slab's far face, which DFT holds as they are. r²SCAN+rVV10 in our DFT code (PAW, 480 eV, dipole correction) relaxed up to 6 Å on each side of the interface, and the same atoms of each slab alone, for up to three pairs of endings. The values are those of the pair with the highest work of separation less the cost of its two cuts, which is the potential's less what the bare slabs gain in DFT. Band edges are those of the unstrained bulk crystals in HSE06, plus any spin–orbit shift from r²SCAN in VASP, lined up by the atoms' potentials in each slab's middle, and followed to the interface along any field there.", "check_against_measurements": {"summary": "The valence offsets were compared with published measurements on 103 pairs, whatever face was measured, and the conduction offsets on 40, many of them derived from measured gaps. They were 0.91 and 0.93 eV off (root mean square). Half of the valence offsets were within 0.38 eV, but 19 missed by over 1 eV, and the worst by 3.9 eV. Sorted afterwards, those with a face that is said to be made neutral by a partly filled plane, or with a warning of a field, did no better than predicting no change, and those with a gap of over 6 eV were about 1.2 eV off. The work and the dipole are unchecked. About a fifth of the library was added after this comparison: most of its magnets, ordered alloys and semimetals, every crystal of over 24 atoms, and those with Pr, Nd or a noble gas.", "properties": {"valence offset": {"bar": "missed, with a mean error in a change of 0.92 eV, against a bar of 0.35 and 1.76 for predicting no change", "least_change_taken_as_resolved": "0.95 eV"}, "conduction offset": {"bar": "missed, with a mean error in a change of 0.70 eV, against a bar of 0.35 and 1.42 for predicting no change", "least_change_taken_as_resolved": "0.95 eV"}}}, "known_limit": "Our DFT code often warns that a k-mesh, which is shifted off Γ, lacks the crystal's symmetry. For 107 bulk crystals with that warning, the HSE06 gaps were within 0.1 eV of VASP's. Its effect on the slabs is untested.", "warnings": ["Nothing tests how far the two crystals would react in time, or whether this interface could be grown. Other faces, endings or oxygen contents can give very different values."], "caution": "Some of these results are doubtful; see the notes after them.", "substrate": {"formula": "MgAl2O4", "space_group": "Fd-3m", "lattice_lengths_A": [8.062, 8.062, 8.062], "face": "(111)", "cells_in_the_ending": 2, "outer_planes_before_relaxing": "Al, Mg₂ at 0.6 Å, O₈ at 1.3 Å, Al₆ at 2.3 Å", "on_the_relaxed_bare_face": "each element's outermost atom lies at a depth of 0.0 Å for Al, 0.3 Å for Mg and 0.6 Å for O", "hse06_gap_eV": 7.27, "r2scan_rvv10_gap_without_spin_orbit_coupling_eV": 6.22, "spin_orbit_coupling_included": false, "bare_ionisation_energy_eV": 5.28, "bare_electron_affinity_eV": -1.99}, "film": {"formula": "RbAgO", "space_group": "I4/mmm", "lattice_lengths_A": [9.968, 9.968, 5.746], "face": "(100)", "cells_in_the_ending": 1, "outer_planes_before_relaxing": "RbO, Ag₂ at 1.7 Å", "on_the_relaxed_bare_face": "each element's outermost atom lies at a depth of 0.0 Å for Rb, 0.4 Å for O and 1.8 Å for Ag", "note": "The lattice lengths are the unstrained crystal's, and the bare levels the strained film's.", "hse06_gap_eV": 2.88, "r2scan_rvv10_gap_without_spin_orbit_coupling_eV": 1.83, "spin_orbit_coupling_included": true, "bare_ionisation_energy_eV": 3.95, "bare_electron_affinity_eV": 1.07}, "fit": "1 cell of RbAgO(100) on 2 of MgAl₂O₄(111), with [001] along [1-10], in 56.3 Å² and 160 atoms; the film is strained by −0.8% and −0.9% in the plane and +0.9% along its normal", "values": {"valence_offset_eV": 1.4, "conduction_offset_eV": -2.98, "work_of_separation_J_per_m2": 2.25, "shortest_distance_across_A": 1.7, "interface_dipole_eV": 0.07, "alignment": "straddling (type I), with the lower conduction edge in RbAgO and the higher valence edge in RbAgO"}, "standard_errors": {"valence_offset_eV": 0.07, "conduction_offset_eV": 0.07, "interface_dipole_eV": 0.07}, "definitions": {"valence_offset_eV": "The film's valence edge less the substrate's.", "conduction_offset_eV": "The film's conduction edge less the substrate's.", "work_of_separation_J_per_m2": "The energy to part the interface into two relaxed slabs, with the film still strained.", "shortest_distance_across_A": "The shortest distance between an atom of the substrate and one of the film.", "interface_dipole_eV": "How far joining raises the film's levels against the substrate's, from where a common vacuum level puts them.", "standard_errors": "Rough allowances for tied endings, a field in a slab, charge in r²SCAN's bands or a semimetal's gap on the k-mesh. They aren't statistical, and leave out the method's own error."}, "search": ["the learned potential PET-MAD, with D3's dispersion, relaxed 32 placings, and has a work of separation of 1.80 J/m² for this one", "MgAl₂O₄(111) is made neutral by a partly filled outer plane, and ends, before relaxing and in 2 cells of its face, in Al, Mg₂ at 0.6 Å, O₈ at 1.3 Å, Al₆ at 2.3 Å", "RbAgO ends, before relaxing and in one cell of its face, in RbO, Ag₂ at 1.7 Å"], "other_endings": [], "bonding": "shortest distance across 1.70 Å (O–Al, the film's atom first); contacts within 1.17 times their covalent radii and 0.7 Å of both atoms' shortest: O–Al 1.8 per nm² at 1.70 Å, O–Mg 1.8 per nm² at 2.01 Å, Ag–O 1.8 per nm² at 2.07 Å, Rb–O 7.1 per nm² at 2.62–2.87 Å, Rb–Mg 1.8 per nm² at 3.80 Å", "structure": {"cell_A": [[-2.85, 4.937, 0.0], [-8.551, -4.937, 0.0], [0.0, 0.0, 53.76]], "symbols": "Al Mg Mg O O O O O O O O Al Al Al Al Al Al O O O O O O O O Mg Mg Al Al Mg Mg O O O O O O O O Al Al Al Al Al Al O O O O O O O O Mg Mg Al Al Mg Mg O O O O O O O O Al Al Al Al Al Al O O O O O O O O Mg Mg Al Al Mg Mg O O O O O O O O Al Al Al Al Al Al O O O O O O O O Mg Mg Al Rb O Ag Ag Rb Rb O O Ag Ag Rb O O Rb Ag Ag Rb Rb O O Ag Ag Rb O O Rb Ag Ag Rb Rb O O Ag Ag Rb O O Rb Ag Ag Rb Rb O O Ag Ag O Rb", "substrate_atoms": 112, "positions_from_the_learned_potential_A": [[-5.71, 3.28, 6.87], [-8.65, 1.59, 7.24], [-2.75, 1.71, 7.32], [-7.18, -2.41, 7.95], [-4.18, -2.41, 7.67], [-8.53, -0.07, 7.95], [-4.41, 2.51, 7.65], [-9.87, -2.41, 7.99], [-2.88, -0.14, 7.65], [-2.87, 4.93, 7.97], [-5.69, 0.01, 7.98], [-4.37, -0.79, 8.95], [-4.16, 4.18, 8.98], [-5.72, 1.55, 8.95], [-9.93, -0.8, 8.85], [-7.17, -0.85, 8.82], [-8.51, -3.26, 8.85], [-2.85, -1.64, 9.74], [-8.52, -1.63, 9.92], [-6.94, 0.78, 10.09], [-7.32, -4.22, 10.07], [-5.65, -1.46, 10.09], [-1.31, 0.7, 10.08], [-4.38, 0.76, 10.02], [-2.9, 3.45, 10.08], [-8.59, 1.62, 10.65], [-2.81, 1.67, 10.7], [-8.54, -4.93, 11.26], [-5.72, -0.01, 11.28], [-5.7, 3.29, 11.77], [-8.55, -1.65, 11.82], [-4.43, -0.73, 12.5], [-1.27, -0.73, 12.5], [-5.7, 1.47, 12.5], [-10.13, -0.73, 12.5], [-6.97, -0.73, 12.5], [-8.55, -3.47, 12.5], [-5.7, -3.29, 12.62], [-2.85, 1.65, 12.62], [-1.43, 0.82, 13.6], [-7.13, -4.11, 13.6], [-2.85, 3.29, 13.6], [-7.13, 0.82, 13.6], [-4.28, 0.82, 13.6], [-5.7, -1.65, 13.6], [-0.0, -0.0, 14.57], [-5.7, -0.0, 14.57], [-4.12, 2.38, 14.7], [-4.43, -2.56, 14.7], [-2.85, 0.18, 14.7], [-6.97, -2.56, 14.7], [-1.58, 2.38, 14.7], [-8.55, 0.18, 14.7], [-2.85, -1.65, 15.34], [-8.55, -1.65, 15.34], [-5.7, -3.29, 15.93], [-2.85, 1.65, 15.93], [-0.0, -0.0, 16.51], [-5.7, -0.0, 16.51], [-1.58, 0.91, 17.15], [-6.97, -4.03, 17.15], [-2.85, 3.11, 17.15], [-7.28, 0.91, 17.15], [-4.12, 0.91, 17.15], [-5.7, -1.82, 17.15], [-2.85, -1.65, 17.28], [-8.55, -1.65, 17.28], [-7.13, -2.47, 18.25], [-4.28, -2.47, 18.25], [-8.55, 0.0, 18.25], [-4.28, 2.47, 18.25], [-1.43, 2.47, 18.25], [-2.85, -0.0, 18.25], [-5.7, -3.29, 19.23], [-2.85, 1.65, 19.23], [-9.82, -0.91, 19.35], [-1.58, -0.91, 19.35], [-8.55, -3.11, 19.35], [-4.12, -0.91, 19.35], [-7.28, -0.91, 19.35], [-5.7, 1.82, 19.35], [-11.4, 0.0, 20.05], [-5.71, -0.0, 20.03], [-5.68, 3.3, 20.58], [-8.57, -1.66, 20.61], [-8.58, 1.62, 21.15], [-2.82, 1.66, 21.16], [-7.27, -2.37, 21.78], [-6.99, 2.54, 21.79], [-8.53, -0.17, 21.8], [-4.43, 2.54, 21.8], [-9.81, -2.37, 21.82], [-2.87, -0.17, 21.79], [-2.85, 4.93, 21.97], [-5.71, 0.01, 21.99], [-4.23, -0.86, 22.86], [-4.24, 4.13, 23.01], [-5.7, 1.7, 22.89], [-9.98, -0.82, 23.02], [-7.19, -0.88, 22.87], [-8.55, -3.31, 23.01], [-2.88, -1.65, 23.87], [-8.52, -1.64, 23.9], [-6.97, 0.73, 24.12], [-10.05, 0.77, 23.95], [-5.69, -1.5, 23.98], [-1.31, 0.75, 23.97], [-4.44, 0.72, 24.05], [-2.86, 3.43, 23.99], [-8.56, 1.64, 24.51], [-2.85, 1.65, 24.28], [-5.68, -0.07, 25.0], [-8.77, -4.48, 46.89], [-10.19, -2.01, 46.53], [-2.91, 2.21, 45.11], [-8.93, -1.29, 45.11], [-6.08, -2.95, 43.65], [-2.92, -1.09, 43.67], [-4.13, 1.51, 43.63], [-7.71, -0.6, 43.63], [-8.94, -1.3, 42.16], [-2.9, 2.21, 42.17], [-5.92, 0.46, 41.88], [-4.5, -2.01, 41.59], [-10.19, -2.01, 40.72], [-8.77, -4.48, 40.55], [-5.76, -2.72, 40.13], [-3.24, -1.31, 40.13], [-3.23, 1.99, 38.67], [-8.62, -1.08, 38.67], [-7.0, -3.42, 38.67], [-1.99, -0.6, 38.67], [-3.23, -1.3, 37.21], [-5.75, -2.72, 37.21], [-8.77, -4.48, 36.79], [-10.2, -2.01, 36.55], [-4.49, -2.02, 35.76], [-5.92, 0.45, 35.52], [-2.91, 2.22, 35.11], [-8.94, -1.31, 35.11], [-6.08, -2.95, 33.64], [-2.92, -1.08, 33.64], [-4.15, 1.52, 33.65], [-7.69, -0.6, 33.64], [-8.93, -1.3, 32.18], [-2.9, 2.21, 32.18], [-5.91, 0.42, 31.81], [-4.48, -2.04, 31.5], [-10.2, -2.01, 30.72], [-8.77, -4.47, 30.44], [-5.72, -2.83, 30.09], [-3.21, -1.32, 30.07], [-3.43, 1.97, 28.87], [-8.66, -1.09, 28.66], [-6.93, -3.59, 28.57], [-1.93, -0.63, 28.58], [-3.53, -0.74, 27.29], [-6.06, -2.2, 27.37], [-5.5, -0.32, 26.68], [-8.59, -4.87, 26.2]], "relaxed_positions_A": [[-5.71, 3.28, 6.87], [-8.65, 1.59, 7.24], [-2.75, 1.71, 7.32], [-7.18, -2.41, 7.95], [-4.18, -2.41, 7.67], [-8.53, -0.07, 7.95], [-4.41, 2.51, 7.65], [-9.87, -2.41, 7.99], [-2.88, -0.14, 7.65], [-2.87, 4.93, 7.97], [-5.69, 0.01, 7.98], [-4.37, -0.79, 8.95], [-4.16, 4.18, 8.98], [-5.72, 1.55, 8.95], [-9.93, -0.8, 8.85], [-7.17, -0.85, 8.82], [-8.51, -3.26, 8.85], [-2.85, -1.64, 9.74], [-8.52, -1.63, 9.92], [-6.94, 0.78, 10.09], [-7.32, -4.22, 10.07], [-5.65, -1.46, 10.09], [-1.31, 0.7, 10.08], [-4.38, 0.76, 10.02], [-2.9, 3.45, 10.08], [-8.59, 1.62, 10.65], [-2.81, 1.67, 10.7], [-8.54, -4.93, 11.26], [-5.72, -0.01, 11.28], [-5.7, 3.29, 11.77], [-8.55, -1.65, 11.82], [-4.43, -0.73, 12.5], [-1.27, -0.73, 12.5], [-5.7, 1.47, 12.5], [-10.13, -0.73, 12.5], [-6.97, -0.73, 12.5], [-8.55, -3.47, 12.5], [-5.7, -3.29, 12.62], [-2.85, 1.65, 12.62], [-1.43, 0.82, 13.6], [-7.13, -4.11, 13.6], [-2.85, 3.29, 13.6], [-7.13, 0.82, 13.6], [-4.28, 0.82, 13.6], [-5.7, -1.65, 13.6], [0.0, 0.0, 14.57], [-5.7, 0.0, 14.57], [-4.12, 2.38, 14.7], [-4.43, -2.56, 14.7], [-2.85, 0.18, 14.7], [-6.97, -2.56, 14.7], [-1.58, 2.38, 14.7], [-8.55, 0.18, 14.7], [-2.85, -1.65, 15.34], [-8.55, -1.65, 15.34], [-5.7, -3.29, 15.93], [-2.85, 1.65, 15.93], [0.0, 0.0, 16.51], [-5.7, 0.0, 16.51], [-1.58, 0.91, 17.15], [-6.97, -4.03, 17.15], [-2.85, 3.11, 17.15], [-7.28, 0.91, 17.15], [-4.12, 0.91, 17.15], [-5.7, -1.82, 17.15], [-2.85, -1.65, 17.28], [-8.55, -1.65, 17.28], [-7.13, -2.47, 18.25], [-4.28, -2.47, 18.25], [-8.55, 0.0, 18.25], [-4.28, 2.47, 18.25], [-1.43, 2.47, 18.25], [-2.85, 0.0, 18.25], [-5.7, -3.29, 19.23], [-2.85, 1.65, 19.23], [-9.82, -0.91, 19.35], [-1.58, -0.91, 19.35], [-8.55, -3.11, 19.35], [-4.12, -0.91, 19.35], [-7.28, -0.91, 19.35], [-5.7, 1.82, 19.35], [-11.39, 0.01, 20.03], [-5.72, -0.01, 20.02], [-5.69, 3.31, 20.58], [-8.57, -1.65, 20.61], [-8.6, 1.64, 21.18], [-2.82, 1.68, 21.08], [-7.29, -2.34, 21.81], [-6.99, 2.58, 21.8], [-8.55, -0.18, 21.8], [-4.42, 2.54, 21.85], [-9.86, -2.38, 21.88], [-2.88, -0.13, 21.86], [-2.86, 4.96, 21.96], [-5.73, -0.0, 21.99], [-4.3, -0.84, 22.91], [-4.21, 4.19, 23.01], [-5.75, 1.68, 22.87], [-9.97, -0.76, 23.03], [-7.21, -0.84, 22.92], [-8.51, -3.28, 23.03], [-2.88, -1.65, 23.88], [-8.53, -1.6, 23.95], [-7.01, 0.8, 24.05], [-9.99, 0.84, 23.91], [-5.7, -1.44, 24.13], [-1.29, 0.77, 24.02], [-4.45, 0.77, 24.03], [-2.85, 3.48, 24.03], [-8.59, 1.64, 24.85], [-2.84, 1.68, 23.76], [-5.72, 0.11, 25.06], [-8.62, -5.15, 45.7], [-10.04, -2.67, 45.33], [-2.76, 1.54, 43.91], [-8.78, -1.95, 43.91], [-5.93, -3.61, 42.46], [-2.77, -1.75, 42.47], [-3.98, 0.85, 42.43], [-7.56, -1.27, 42.43], [-8.79, -1.96, 40.96], [-2.75, 1.55, 40.97], [-5.77, -0.21, 40.68], [-4.35, -2.68, 40.4], [-10.04, -2.68, 39.52], [-8.62, -5.15, 39.35], [-5.61, -3.38, 38.94], [-3.08, -1.97, 38.93], [-3.08, 1.32, 37.47], [-8.47, -1.74, 37.47], [-6.85, -4.08, 37.47], [-1.84, -1.27, 37.47], [-3.08, -1.97, 36.01], [-5.6, -3.39, 36.01], [-8.62, -5.15, 35.59], [-10.05, -2.68, 35.35], [-4.34, -2.68, 34.56], [-5.77, -0.21, 34.32], [-2.76, 1.56, 33.91], [-8.78, -1.97, 33.91], [-5.93, -3.61, 32.45], [-2.76, -1.74, 32.45], [-4.0, 0.85, 32.45], [-7.54, -1.27, 32.45], [-8.78, -1.97, 30.98], [-2.75, 1.55, 30.98], [-5.73, -0.33, 30.49], [-4.35, -2.9, 30.41], [-10.04, -2.65, 29.53], [-8.56, -5.08, 29.58], [-5.42, -3.55, 28.77], [-3.01, -2.03, 29.1], [-3.19, 1.32, 27.53], [-8.2, -1.42, 26.8], [-6.13, -3.57, 26.81], [-1.74, -1.16, 27.79], [-2.47, -1.59, 25.91], [-4.89, -1.63, 27.13], [-5.74, 0.28, 26.75], [-8.44, -4.81, 26.14]], "largest_force_eV_per_A": 0.046}, "notes_on_the_results": {"warnings": ["The slab of MgAl₂O₄ carries a field, by which its levels are put 0.44 eV lower at the interface than in its middle. The values are less sure for that.", "Alone, the slab of MgAl₂O₄ has states deep in its gap, as a face that isn't fully reconstructed does. Its bare levels, the dipole and the work may therefore be far from a real surface's, and so may the line-up where the crystals hardly bond.", "The joined cell has rearranged, moving an atom of Rb in RbAgO by 6.4 Å, and another search could end elsewhere.", "The crystals have begun to react or mix, and the values include that. These atoms have lost at least half of their shortest bonds to their own crystal, and are bonded to the other: 1 Ag of RbAgO (from O to O) and 1 O of RbAgO (from Ag to Al)."]}, "run_times": ["structure search with the learned potential PET-MAD and D3 (160 atoms): 774 s on 16 vCPUs (AMD EPYC).", "r²SCAN+rVV10 potentials and edges of a bulk crystal in our DFT code, 2 runs (12 to 14 atoms): 4 to 6 s each on 16 vCPUs (AMD EPYC).", "HSE06 band edges of a bulk crystal in our DFT code, 2 runs (12 to 14 atoms): 11 to 18 s each on 16 vCPUs (AMD EPYC, Intel Xeon).", "r²SCAN+rVV10 relaxation of a slab in our DFT code, 4 runs (48 to 160 atoms): 94 to 2,186 s each on 16 vCPUs (Intel Xeon).", "r²SCAN+rVV10 single point of a slab in our DFT code, 3 runs (48 to 160 atoms): 34 to 117 s each on 16 vCPUs (Intel Xeon)."]}